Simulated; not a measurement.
{"material": "Aea2 Si₂CN₄(100) on F-43m CdTe(100)", "family": "junctions of semiconductors and insulators", "design": {"substrate": "CdTe", "film": "Si2CN4", "fit": 1}, "method": "One abrupt interface between two stoichiometric slabs in vacuum, at 0 K, with the film strained to the substrate. Indices are on the axes of each space group's standard setting. Each crystal was relaxed beforehand in r²SCAN+rVV10 in VASP. The learned potential PET-MAD ranked its faces and endings, and with D3 chose the arrangement, and but for magnetic metals and some other magnets set the film's thinning and inner displacements and each slab's far face, which DFT holds as they are. r²SCAN+rVV10 in our DFT code (PAW, 480 eV, dipole correction) relaxed up to 6 Å on each side of the interface, and the same atoms of each slab alone, for up to three pairs of endings. The values are those of the pair with the highest work of separation less the cost of its two cuts, which is the potential's less what the bare slabs gain in DFT. Band edges are those of the unstrained bulk crystals in HSE06, plus any spin–orbit shift from r²SCAN in VASP, lined up by the atoms' potentials in each slab's middle, and followed to the interface along any field there.", "check_against_measurements": {"summary": "The valence offsets were compared with published measurements on 103 pairs, whatever face was measured, and the conduction offsets on 40, many of them derived from measured gaps. They were 0.91 and 0.93 eV off (root mean square). Half of the valence offsets were within 0.38 eV, but 19 missed by over 1 eV, and the worst by 3.9 eV. Sorted afterwards, those with a face that is said to be made neutral by a partly filled plane, or with a warning of a field, did no better than predicting no change, and those with a gap of over 6 eV were about 1.2 eV off. The work and the dipole are unchecked. About a fifth of the library was added after this comparison: most of its magnets, ordered alloys and semimetals, every crystal of over 24 atoms, and those with Pr, Nd or a noble gas.", "properties": {"valence offset": {"bar": "missed, with a mean error in a change of 0.92 eV, against a bar of 0.35 and 1.76 for predicting no change", "least_change_taken_as_resolved": "0.95 eV"}, "conduction offset": {"bar": "missed, with a mean error in a change of 0.70 eV, against a bar of 0.35 and 1.42 for predicting no change", "least_change_taken_as_resolved": "0.95 eV"}}}, "known_limit": "Our DFT code often warns that a k-mesh, which is shifted off Γ, lacks the crystal's symmetry. For 107 bulk crystals with that warning, the HSE06 gaps were within 0.1 eV of VASP's. Its effect on the slabs is untested.", "warnings": ["Nothing tests how far the two crystals would react in time, or whether this interface could be grown. Other faces, endings or oxygen contents can give very different values."], "caution": "Some of these results are doubtful; see the notes after them.", "substrate": {"formula": "CdTe", "space_group": "F-43m", "lattice_lengths_A": [6.527, 6.527, 6.527], "face": "(100)", "cells_in_the_ending": 2, "outer_planes_before_relaxing": "Cd, Te₂ at 1.6 Å", "on_the_relaxed_bare_face": "each element's outermost atom lies at a depth of 0.0 Å for Cd and 0.0 Å for Te", "hse06_gap_eV": 1.29, "r2scan_rvv10_gap_without_spin_orbit_coupling_eV": 1.17, "spin_orbit_coupling_included": true, "bare_ionisation_energy_eV": 5.28, "bare_electron_affinity_eV": 3.99}, "film": {"formula": "Si2CN4", "space_group": "Aea2", "lattice_lengths_A": [5.447, 13.937, 4.835], "face": "(100)", "cells_in_the_ending": 1, "outer_planes_before_relaxing": "SiN, CN₂ at 0.7 Å, SiN at 1.3 Å, SiN at 2.8 Å", "on_the_relaxed_bare_face": "each element's outermost atom lies at a depth of 0.0 Å for N, 0.4 Å for C and 0.5 Å for Si", "note": "The lattice lengths are the unstrained crystal's, and the bare levels the strained film's.", "hse06_gap_eV": 5.77, "r2scan_rvv10_gap_without_spin_orbit_coupling_eV": 4.9, "spin_orbit_coupling_included": false, "bare_ionisation_energy_eV": 7.67, "bare_electron_affinity_eV": 1.9}, "fit": "4 cells of Si₂CN₄(100) on 6 of CdTe(100), with [001] along [01-1], in 127.8 Å² and 280 atoms; the film is strained by −0.7% and −4.5% in the plane and +1.4% along its normal", "values": {"valence_offset_eV": -1.94, "conduction_offset_eV": 2.54, "work_of_separation_J_per_m2": 0.43, "shortest_distance_across_A": 2.21, "interface_dipole_eV": 0.45, "alignment": "straddling (type I), with the lower conduction edge in CdTe and the higher valence edge in CdTe"}, "standard_errors": {}, "definitions": {"valence_offset_eV": "The film's valence edge less the substrate's.", "conduction_offset_eV": "The film's conduction edge less the substrate's.", "work_of_separation_J_per_m2": "The energy to part the interface into two relaxed slabs, with the film still strained.", "shortest_distance_across_A": "The shortest distance between an atom of the substrate and one of the film.", "interface_dipole_eV": "How far joining raises the film's levels against the substrate's, from where a common vacuum level puts them."}, "search": ["the learned potential PET-MAD, with D3's dispersion, relaxed 32 placings of 2 pairs of endings, and has a work of separation of 0.45 J/m² for this one", "CdTe(100) is made neutral by a partly filled outer plane, and ends, before relaxing and in 2 cells of its face, in Cd, Te₂ at 1.6 Å", "Si₂CN₄ ends, before relaxing and in one cell of its face, in SiN, CN₂ at 0.7 Å, SiN at 1.3 Å, SiN at 2.8 Å"], "other_endings": ["in the same DFT with CdTe ending in Te, Cd₂ at 1.6 Å, which ranks 0.31 J/m² behind: valence offset −1.94 eV, conduction offset +2.54 eV, dipole −0.19 eV and work of separation 0.37 J/m², with a bare ionisation energy of 5.92 eV for CdTe and N–Cd nearest across (its joined cell's furthest atom, of Te, moved 1.99 Å; less sure, for a rearranged joined cell, a rearranged bare slab and a slab that may have changed form)"], "bonding": "shortest distance across 2.21 Å (N–Cd, the film's atom first); contacts within 1.17 times their covalent radii and 0.7 Å of both atoms' shortest: N–Cd 2.3 per nm² at 2.21–2.39 Å, Si–Te 1.6 per nm² at 2.61–2.70 Å", "structure": {"cell_A": [[0.0, 9.23, 0.0], [-13.846, -4.615, 0.0], [0.0, 0.0, 53.76]], "symbols": "Cd Te Te Cd Cd Te Te Cd Cd Te Te Cd Cd Te Te Cd Cd Te Te Cd Cd Te Te Cd Cd Te Te Cd Cd Te Te Cd Cd Te Te Cd Cd Te Te Cd Cd Te Te Cd Cd Te Te Cd Cd Te Te Cd Cd Te Te Cd Cd Te Te Cd Cd Te Te Cd Cd Te Te Cd Cd Te Te Cd Cd Te Te Cd Cd Te Te Cd Cd Te Te Cd N Si N C N Si N N Si N C N Si N N Si N C N Si N N Si N C N Si N N Si N C N Si N N Si N C N Si N N Si N C N Si N N Si N C N Si N N Si N C N Si N N Si N C N Si N N Si N C N Si N N Si N C N Si N N Si N C N Si N N Si N C N Si N N Si N C N Si N N Si N C N Si N N Si N C N Si N N Si N C N Si N N Si N C N Si N N Si N C N Si N N Si N C N Si N N Si N C N Si N N Si N C N Si N N Si N C N Si N N Si N C N Si N N Si N C N Si N N Si N C N Si N N Si N C N Si N", "substrate_atoms": 84, "positions_from_the_learned_potential_A": [[-6.93, 2.3, 6.89], [-9.55, 2.31, 6.93], [-8.91, -2.31, 6.92], [-13.85, -4.61, 8.6], [-9.23, 4.62, 8.61], [-6.92, 4.6, 10.25], [-11.54, 4.63, 10.25], [-11.54, -2.31, 11.88], [-11.54, 2.31, 11.88], [-9.23, 2.31, 13.51], [-9.23, -2.31, 13.51], [-9.23, -0.0, 15.14], [-9.23, 4.62, 15.14], [-6.92, 4.62, 16.77], [-11.54, 4.62, 16.77], [-11.54, -2.31, 18.41], [-11.54, 2.31, 18.41], [-9.23, 2.31, 20.04], [-9.23, -2.31, 20.04], [-9.23, -0.0, 21.67], [-9.23, 4.62, 21.67], [-6.94, 4.52, 23.34], [-11.52, 4.43, 23.33], [-6.77, 2.08, 24.9], [-6.68, 6.79, 25.08], [-9.28, 0.79, 26.67], [-9.2, 6.15, 26.59], [-9.18, 3.51, 26.85], [-11.54, -2.31, 6.89], [-0.32, 2.31, 6.93], [-13.53, 2.31, 6.92], [-4.61, 4.62, 8.6], [-13.85, 0.0, 8.61], [-11.54, -0.01, 10.25], [-2.31, 4.63, 10.25], [-2.31, 6.92, 11.88], [-2.31, 2.31, 11.88], [0.0, 2.31, 13.51], [-0.0, 6.92, 13.51], [-0.0, 0.0, 15.14], [0.0, 4.62, 15.14], [-11.54, -0.0, 16.77], [-2.31, 4.62, 16.77], [-2.31, 6.92, 18.41], [-2.31, 2.31, 18.41], [-0.0, 2.31, 20.04], [-0.0, 6.92, 20.04], [-0.0, 0.0, 21.67], [0.0, 4.62, 21.67], [-11.53, -0.24, 23.3], [-2.3, 4.91, 23.2], [-11.7, -2.53, 25.05], [-11.68, 1.99, 24.97], [-0.21, 2.4, 26.56], [-13.78, 2.89, 26.52], [-0.62, 4.99, 27.3], [-2.31, 6.92, 6.89], [-4.94, 6.93, 6.93], [-4.3, 2.31, 6.92], [-9.23, 0.0, 8.6], [-4.62, 0.0, 8.61], [-2.31, -0.01, 10.25], [-6.92, 0.01, 10.25], [-6.92, 2.31, 11.88], [-6.92, 6.92, 11.88], [-4.62, 6.92, 13.51], [-4.62, 2.31, 13.51], [-4.62, 4.62, 15.14], [-4.62, 0.0, 15.14], [-2.31, -0.0, 16.77], [-6.92, 0.0, 16.77], [-6.92, 2.31, 18.41], [-6.92, -2.31, 18.41], [-4.62, 6.92, 20.04], [-4.62, 2.31, 20.04], [-4.62, 4.62, 21.67], [-4.62, 0.0, 21.67], [-2.32, 0.25, 23.21], [-6.94, -0.19, 23.31], [-2.19, 7.21, 24.87], [-2.34, 2.61, 24.77], [-4.38, 7.1, 26.63], [-4.64, 2.97, 26.42], [-3.85, 0.52, 27.24], [-7.63, 0.81, 46.87], [-7.32, -0.68, 46.34], [-5.84, -1.43, 46.27], [-4.65, -1.2, 46.39], [-10.4, 1.23, 46.5], [-8.81, 1.42, 45.88], [-8.55, -1.54, 45.57], [-8.85, 0.79, 44.23], [-9.19, -0.87, 44.11], [-10.84, -1.21, 43.96], [-5.07, 1.18, 43.63], [-6.23, 1.18, 43.31], [-7.88, 1.45, 42.98], [-8.26, -1.52, 42.82], [-8.26, 0.79, 41.44], [-7.92, -0.85, 41.28], [-6.29, -0.97, 40.89], [-5.12, -1.15, 40.73], [-10.87, 0.91, 40.56], [-9.28, 1.42, 40.22], [-8.93, -1.54, 40.08], [-8.93, 0.76, 38.66], [-9.29, -0.9, 38.52], [-10.87, -1.4, 38.18], [-5.12, 1.15, 38.01], [-6.29, 1.34, 37.85], [-7.93, 1.45, 37.46], [-8.27, -1.52, 37.3], [-8.26, 0.79, 35.92], [-7.92, -0.85, 35.76], [-6.29, -0.97, 35.37], [-5.12, -1.15, 35.21], [-10.87, 0.91, 35.04], [-9.28, 1.42, 34.7], [-8.93, -1.54, 34.56], [-8.91, 0.8, 33.13], [-9.25, -0.86, 33.02], [-10.87, -1.22, 32.63], [-5.14, 1.17, 32.4], [-6.31, 1.24, 32.16], [-7.95, 1.5, 31.87], [-8.21, -1.47, 31.82], [-8.35, 0.86, 30.33], [-8.24, -0.83, 30.2], [-6.63, -1.22, 29.62], [-5.48, -1.36, 29.87], [-11.07, 1.16, 29.74], [-9.49, 1.5, 29.2], [-9.5, -1.3, 29.26], [-0.71, 3.11, 46.87], [-0.39, 1.63, 46.34], [-12.77, -3.74, 46.27], [-11.57, -3.51, 46.39], [-3.47, 3.54, 46.5], [-1.89, 3.73, 45.88], [-1.63, 0.77, 45.57], [-1.92, 3.1, 44.23], [-2.27, 1.44, 44.11], [-3.92, 1.1, 43.96], [-12.0, -1.13, 43.63], [-13.16, -1.13, 43.31], [-0.95, 3.75, 42.98], [-1.34, 0.78, 42.82], [-1.34, 3.1, 41.44], [-1.0, 1.45, 41.28], [-13.21, -3.28, 40.89], [-12.04, -3.46, 40.73], [-3.95, 3.22, 40.56], [-2.36, 3.72, 40.22], [-2.0, 0.77, 40.08], [-2.01, 3.07, 38.66], [-2.36, 1.41, 38.52], [-3.95, 0.91, 38.18], [-12.04, -1.16, 38.01], [-13.21, -0.97, 37.85], [-1.0, 3.76, 37.46], [-1.34, 0.79, 37.3], [-1.34, 3.1, 35.92], [-1.0, 1.45, 35.76], [-13.21, -3.28, 35.37], [-12.04, -3.46, 35.21], [-3.95, 3.22, 35.04], [-2.36, 3.72, 34.7], [-2.0, 0.77, 34.56], [-1.98, 3.04, 33.16], [-2.37, 1.39, 33.01], [-3.97, 1.03, 32.62], [-12.04, -1.21, 32.38], [-13.21, -1.28, 32.1], [-0.99, 3.65, 31.91], [-1.37, 0.71, 31.78], [-1.55, 2.97, 30.39], [-1.33, 1.3, 30.13], [-13.62, -3.7, 29.57], [-12.43, -3.58, 29.49], [-4.25, 3.37, 29.95], [-2.74, 3.92, 29.69], [-2.61, 0.62, 29.21], [-7.63, 5.42, 46.87], [-7.32, 3.94, 46.34], [-5.84, 3.18, 46.27], [-4.65, 3.41, 46.39], [-10.4, -3.39, 46.5], [-8.81, 6.04, 45.88], [-8.55, 3.08, 45.57], [-8.85, 5.41, 44.23], [-9.19, 3.75, 44.11], [-10.84, 3.41, 43.96], [-5.07, 5.79, 43.63], [-6.23, 5.79, 43.31], [-7.88, 6.06, 42.98], [-8.26, 3.09, 42.82], [-8.26, 5.41, 41.44], [-7.92, 3.76, 41.28], [-6.29, 3.64, 40.89], [-5.12, 3.46, 40.73], [-10.87, 5.53, 40.56], [-9.28, 6.03, 40.22], [-8.93, 3.07, 40.08], [-8.93, 5.37, 38.66], [-9.29, 3.72, 38.52], [-10.87, 3.22, 38.18], [-5.12, 5.76, 38.01], [-6.29, 5.95, 37.85], [-7.93, 6.06, 37.46], [-8.27, 3.1, 37.3], [-8.26, 5.41, 35.92], [-7.92, 3.76, 35.76], [-6.29, 3.64, 35.37], [-5.12, 3.46, 35.21], [-10.87, 5.53, 35.04], [-9.28, 6.03, 34.7], [-8.93, 3.07, 34.56], [-8.89, 5.41, 33.14], [-9.26, 3.76, 33.02], [-10.89, 3.44, 32.68], [-5.18, 5.73, 32.36], [-6.33, 5.71, 32.02], [-7.98, 6.09, 31.85], [-8.31, 3.15, 31.74], [-8.59, 5.49, 30.32], [-8.27, 3.83, 30.14], [-6.62, 3.67, 29.62], [-5.45, 3.58, 29.78], [-11.23, -3.58, 29.37], [-9.68, -2.91, 29.25], [-9.28, 3.14, 29.03], [-0.71, 7.73, 46.87], [-0.39, 6.25, 46.34], [-12.77, 0.87, 46.27], [-11.57, 1.11, 46.39], [-3.47, -1.08, 46.5], [-1.89, 8.35, 45.88], [-1.63, 5.39, 45.57], [-1.92, 7.71, 44.23], [-2.27, 6.05, 44.11], [-3.92, 5.71, 43.96], [-12.0, 3.48, 43.63], [-13.16, 3.49, 43.31], [-0.95, 8.37, 42.98], [-1.34, 5.4, 42.82], [-1.34, 7.72, 41.44], [-1.0, 6.07, 41.28], [-13.21, 1.34, 40.89], [-12.04, 1.16, 40.73], [-3.95, 7.84, 40.56], [-2.36, 8.34, 40.22], [-2.0, 5.38, 40.08], [-2.01, 7.68, 38.66], [-2.36, 6.03, 38.52], [-3.95, 5.52, 38.18], [-12.04, 3.45, 38.01], [-13.21, 3.65, 37.85], [-1.0, 8.37, 37.46], [-1.34, 5.4, 37.3], [-1.34, 7.72, 35.92], [-1.0, 6.07, 35.76], [-13.21, 1.34, 35.37], [-12.04, 1.16, 35.21], [-3.95, 7.84, 35.04], [-2.36, 8.34, 34.7], [-2.0, 5.38, 34.56], [-1.99, 7.65, 33.16], [-2.39, 6.01, 33.01], [-4.01, 5.66, 32.65], [-12.05, 3.41, 32.43], [-13.22, 3.28, 32.16], [-0.97, 8.3, 31.96], [-1.4, 5.3, 31.77], [-1.5, 7.6, 30.45], [-1.18, 5.96, 30.19], [-13.47, 0.97, 29.63], [-12.26, 1.1, 29.71], [-4.3, 7.62, 30.11], [-2.85, -0.87, 29.83], [-2.24, 5.32, 29.02]], "relaxed_positions_A": [[-6.93, 2.3, 6.89], [-9.55, 2.31, 6.93], [-8.91, -2.31, 6.92], [-13.85, -4.61, 8.6], [-9.23, 4.62, 8.61], [-6.92, 4.6, 10.25], [-11.54, 4.63, 10.25], [-11.54, -2.31, 11.88], [-11.54, 2.31, 11.88], [-9.23, 2.31, 13.51], [-9.23, -2.31, 13.51], [-9.23, 0.0, 15.14], [-9.23, 4.62, 15.14], [-6.92, 4.62, 16.77], [-11.54, 4.62, 16.77], [-11.54, -2.31, 18.41], [-11.54, 2.31, 18.41], [-9.23, 2.31, 20.04], [-9.23, -2.31, 20.04], [-9.23, 0.0, 21.67], [-9.23, 4.62, 21.67], [-6.93, 4.57, 23.34], [-11.52, 4.44, 23.33], [-6.74, 2.15, 24.89], [-6.66, 6.84, 25.09], [-9.28, 0.75, 26.68], [-9.18, 6.13, 26.58], [-9.17, 3.48, 26.8], [-11.54, -2.31, 6.89], [-0.32, 2.31, 6.93], [-13.53, 2.31, 6.92], [-4.61, 4.62, 8.6], [-13.85, 0.0, 8.61], [-11.54, -0.01, 10.25], [-2.31, 4.63, 10.25], [-2.31, 6.92, 11.88], [-2.31, 2.31, 11.88], [0.0, 2.31, 13.51], [0.0, 6.92, 13.51], [0.0, 0.0, 15.14], [0.0, 4.62, 15.14], [-11.54, 0.0, 16.77], [-2.31, 4.62, 16.77], [-2.31, 6.92, 18.41], [-2.31, 2.31, 18.41], [0.0, 2.31, 20.04], [0.0, 6.92, 20.04], [0.0, 0.0, 21.67], [0.0, 4.62, 21.67], [-11.53, -0.21, 23.31], [-2.29, 4.93, 23.22], [-11.69, -2.51, 25.03], [-11.69, 2.04, 24.97], [-0.18, 2.37, 26.59], [-13.77, 2.91, 26.58], [-0.58, 4.97, 27.3], [-2.31, 6.92, 6.89], [-4.94, 6.93, 6.93], [-4.3, 2.31, 6.92], [-9.23, 0.0, 8.6], [-4.62, 0.0, 8.61], [-2.31, -0.01, 10.25], [-6.92, 0.01, 10.25], [-6.92, 2.31, 11.88], [-6.92, 6.92, 11.88], [-4.62, 6.92, 13.51], [-4.62, 2.31, 13.51], [-4.62, 4.62, 15.14], [-4.62, 0.0, 15.14], [-2.31, 0.0, 16.77], [-6.92, 0.0, 16.77], [-6.92, 2.31, 18.41], [-6.92, -2.31, 18.41], [-4.62, 6.92, 20.04], [-4.62, 2.31, 20.04], [-4.62, 4.62, 21.67], [-4.62, 0.0, 21.67], [-2.32, 0.24, 23.23], [-6.93, -0.14, 23.33], [-2.17, 7.22, 24.9], [-2.31, 2.61, 24.77], [-4.37, 7.12, 26.67], [-4.6, 3.03, 26.45], [-3.84, 0.56, 27.23], [-7.62, 0.8, 46.87], [-7.31, -0.68, 46.34], [-5.84, -1.44, 46.28], [-4.64, -1.21, 46.39], [-10.39, 1.22, 46.5], [-8.81, 1.41, 45.88], [-8.55, -1.55, 45.57], [-8.84, 0.78, 44.23], [-9.19, -0.88, 44.11], [-10.84, -1.22, 43.96], [-5.07, 1.17, 43.63], [-6.23, 1.17, 43.31], [-7.87, 1.44, 42.98], [-8.25, -1.53, 42.82], [-8.25, 0.78, 41.44], [-7.92, -0.86, 41.29], [-6.28, -0.98, 40.9], [-5.11, -1.16, 40.73], [-10.86, 0.9, 40.56], [-9.28, 1.41, 40.22], [-8.92, -1.55, 40.08], [-8.92, 0.75, 38.67], [-9.28, -0.91, 38.52], [-10.87, -1.41, 38.18], [-5.12, 1.14, 38.01], [-6.29, 1.33, 37.85], [-7.92, 1.44, 37.46], [-8.26, -1.53, 37.3], [-8.25, 0.78, 35.92], [-7.92, -0.86, 35.77], [-6.28, -0.98, 35.38], [-5.11, -1.16, 35.21], [-10.86, 0.9, 35.04], [-9.28, 1.41, 34.7], [-8.92, -1.55, 34.56], [-8.91, 0.79, 33.13], [-9.26, -0.87, 33.01], [-10.87, -1.23, 32.65], [-5.15, 1.16, 32.41], [-6.32, 1.23, 32.16], [-7.96, 1.49, 31.86], [-8.21, -1.48, 31.82], [-8.36, 0.85, 30.32], [-8.25, -0.84, 30.2], [-6.66, -1.25, 29.58], [-5.51, -1.36, 29.87], [-11.07, 1.17, 29.76], [-9.49, 1.48, 29.17], [-9.52, -1.3, 29.28], [-0.7, 3.1, 46.87], [-0.39, 1.62, 46.34], [-12.76, -3.75, 46.28], [-11.57, -3.52, 46.39], [-3.47, 3.53, 46.5], [-1.88, 3.72, 45.88], [-1.62, 0.76, 45.57], [-1.92, 3.09, 44.23], [-2.26, 1.43, 44.11], [-3.91, 1.09, 43.96], [-11.99, -1.14, 43.63], [-13.15, -1.14, 43.31], [-0.95, 3.75, 42.98], [-1.33, 0.78, 42.82], [-1.33, 3.09, 41.44], [-0.99, 1.44, 41.29], [-13.2, -3.29, 40.9], [-12.03, -3.47, 40.73], [-3.94, 3.21, 40.56], [-2.35, 3.72, 40.22], [-2.0, 0.76, 40.08], [-2.0, 3.06, 38.67], [-2.36, 1.4, 38.52], [-3.94, 0.9, 38.18], [-12.04, -1.17, 38.01], [-13.21, -0.98, 37.85], [-1.0, 3.75, 37.46], [-1.34, 0.78, 37.3], [-1.33, 3.09, 35.92], [-0.99, 1.44, 35.77], [-13.2, -3.29, 35.38], [-12.03, -3.47, 35.21], [-3.94, 3.21, 35.04], [-2.35, 3.72, 34.7], [-2.0, 0.76, 34.56], [-1.97, 3.03, 33.17], [-2.37, 1.39, 33.01], [-3.98, 1.02, 32.65], [-12.04, -1.23, 32.38], [-13.21, -1.29, 32.09], [-1.0, 3.64, 31.9], [-1.38, 0.7, 31.78], [-1.57, 2.96, 30.39], [-1.33, 1.29, 30.13], [-13.62, -3.72, 29.6], [-12.42, -3.62, 29.48], [-4.27, 3.4, 30.0], [-2.75, 3.91, 29.66], [-2.59, 0.61, 29.18], [-7.62, 5.41, 46.87], [-7.31, 3.93, 46.34], [-5.84, 3.17, 46.28], [-4.64, 3.4, 46.39], [-10.39, -3.39, 46.5], [-8.81, 6.03, 45.88], [-8.55, 3.07, 45.57], [-8.84, 5.4, 44.23], [-9.19, 3.74, 44.11], [-10.84, 3.4, 43.96], [-5.07, 5.78, 43.63], [-6.23, 5.78, 43.31], [-7.87, 6.05, 42.98], [-8.25, 3.08, 42.82], [-8.25, 5.4, 41.44], [-7.92, 3.75, 41.29], [-6.28, 3.63, 40.9], [-5.11, 3.46, 40.73], [-10.86, 5.52, 40.56], [-9.28, 6.02, 40.22], [-8.92, 3.06, 40.08], [-8.92, 5.36, 38.67], [-9.28, 3.71, 38.52], [-10.87, 3.21, 38.18], [-5.12, 5.75, 38.01], [-6.29, 5.94, 37.85], [-7.92, 6.06, 37.46], [-8.26, 3.09, 37.3], [-8.25, 5.4, 35.92], [-7.92, 3.75, 35.77], [-6.28, 3.63, 35.38], [-5.11, 3.46, 35.21], [-10.86, 5.52, 35.04], [-9.28, 6.02, 34.7], [-8.92, 3.06, 34.56], [-8.9, 5.4, 33.15], [-9.28, 3.75, 33.01], [-10.9, 3.43, 32.7], [-5.19, 5.7, 32.36], [-6.34, 5.68, 32.0], [-7.99, 6.07, 31.84], [-8.33, 3.14, 31.73], [-8.6, 5.48, 30.32], [-8.28, 3.82, 30.12], [-6.63, 3.65, 29.61], [-5.46, 3.57, 29.8], [-11.23, -3.61, 29.32], [-9.68, -2.92, 29.22], [-9.26, 3.12, 28.99], [-0.7, 7.72, 46.87], [-0.39, 6.24, 46.34], [-12.76, 0.87, 46.28], [-11.57, 1.1, 46.39], [-3.47, -1.09, 46.5], [-1.88, 8.34, 45.88], [-1.62, 5.38, 45.57], [-1.92, 7.7, 44.23], [-2.26, 6.05, 44.11], [-3.91, 5.71, 43.96], [-11.99, 3.47, 43.63], [-13.15, 3.48, 43.31], [-0.95, 8.36, 42.98], [-1.33, 5.39, 42.82], [-1.33, 7.71, 41.44], [-0.99, 6.06, 41.29], [-13.2, 1.33, 40.9], [-12.03, 1.15, 40.73], [-3.94, 7.83, 40.56], [-2.35, 8.33, 40.22], [-2.0, 5.37, 40.08], [-2.0, 7.67, 38.67], [-2.36, 6.02, 38.52], [-3.94, 5.51, 38.18], [-12.04, 3.45, 38.01], [-13.21, 3.64, 37.85], [-1.0, 8.36, 37.46], [-1.34, 5.4, 37.3], [-1.33, 7.71, 35.92], [-0.99, 6.06, 35.77], [-13.2, 1.33, 35.38], [-12.03, 1.15, 35.21], [-3.94, 7.83, 35.04], [-2.35, 8.33, 34.7], [-2.0, 5.37, 34.56], [-1.99, 7.64, 33.17], [-2.4, 6.0, 33.01], [-4.03, 5.66, 32.7], [-12.06, 3.39, 32.42], [-13.23, 3.27, 32.12], [-0.99, 8.29, 31.94], [-1.42, 5.29, 31.77], [-1.53, 7.59, 30.44], [-1.18, 5.95, 30.18], [-13.46, 0.95, 29.66], [-12.26, 1.1, 29.73], [-4.33, 7.67, 30.14], [-2.87, -0.88, 29.78], [-2.23, 5.31, 29.0]], "largest_force_eV_per_A": 0.046}, "notes_on_the_results": {"warnings": ["CdTe's bare levels, and so the dipole, are those of its partly filled plane, and may be far from a real surface's. So may the line-up, where the crystals hardly bond.", "The joined cell has rearranged, moving an atom of Cd in CdTe by 1.8 Å, and another search could end elsewhere.", "Alone, the slab of CdTe has rearranged, moving an atom of Cd by 1.5 Å. Its bare levels are that slab's, and the work is measured against it.", "In the joined cell, through much of the slab of Si₂CN₄, some distances between neighbours have changed by about 0.3 Å beyond any strain, so it may no longer have the structure that is named."]}, "run_times": ["structure search with the learned potential PET-MAD and D3 (280 atoms): 1,213 s on 16 vCPUs (AMD EPYC).", "r²SCAN+rVV10 potentials and edges of a bulk crystal in our DFT code, 2 runs (2 to 14 atoms): 4 to 5 s each on 16 vCPUs (AMD EPYC).", "HSE06 band edges of a bulk crystal in our DFT code, 2 runs (2 to 14 atoms): 9 to 16 s each on 16 vCPUs (AMD EPYC).", "r²SCAN+rVV10 relaxation of a slab in our DFT code, 5 runs (84 to 280 atoms): 142 to 2,417 s each on 16 vCPUs (Intel Xeon).", "r²SCAN+rVV10 single point of a slab in our DFT code, 2 runs (280 atoms): 472 to 586 s each on 60 vCPUs (Intel Xeon).", "r²SCAN+rVV10 single point of a slab in our DFT code, 3 runs (84 to 196 atoms): 200 to 357 s each on 16 vCPUs (Intel Xeon)."]}